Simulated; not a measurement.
{"formula": "LiAc4PtO8", "space_group": "Cmmm", "property": "magnetic ordering temperature, exchange couplings and magnons", "method": {"name": "r²SCAN fit to collinear orders' energies, with a classical Monte Carlo", "program": "The DFT code and UppASD 6.0.2", "known_error": "On insulators in our tests, it came within a quarter of the measured ordering temperature for 8 of 17, and was mostly too high."}, "notes": ["The couplings are from the energies of collinear orders, with the relaxed crystal held. 10 runs were made, in cells of up to 28 atoms. The k-meshes have 45 to 50 points.", "They are fitted to E = −Σ J e·e over pairs of unit vectors, so a positive J favours parallel spins. There are 5 couplings, out to 9.3 Å, which take in those of longer bonds. They have as many terms as there are energies, so nothing tests the fit.", "The Curie–Weiss temperature is much rougher than an ordering temperature, and can have the wrong sign where couplings compete.", "A coupling's neighbours are the number of such pairs that an atom of its first site has, on average.", "With the same couplings, quantum spins S would have mean-field and Curie–Weiss temperatures (S + 1)/S times as large as these classical ones.", "The values leave out spin–orbit coupling.", "The remaining notes are on the crystal's structure and ground state.", "With spin–orbit coupling a gap in r²SCAN is usually too narrow, so it needn't be nearer the real one than the gap without.", "The magnetic orders were compared without spin–orbit coupling, which is strong on Pt, and can change which is lowest.", "r²SCAN can choose the wrong magnetic order, or give one to a crystal that really has none."], "caution": "Some of these results are doubtful; see the notes after them.", "values": {"neel_temperature_K": 20, "mean_field_temperature_K": 49, "curie_weiss_temperature_K": -51, "model_keeps_the_order": true, "magnon_bandwidth_meV": 25, "fastest_magnon_speed_km_per_s": 16, "mean_spins_with_what_they_induce_μB": {"Pt": 1.0}, "chief_couplings": [{"pair": "Pt–Pt", "distance_Å": 5.86, "neighbours": 2, "spins": "opposed", "J_meV": -3.5}, {"pair": "Pt–Pt", "distance_Å": 5.86, "neighbours": 2, "spins": "opposed", "J_meV": -3.01}, {"pair": "Pt–Pt", "distance_Å": 7.19, "neighbours": 4, "spins": "half opposed", "J_meV": 0.01}, {"pair": "Pt–Pt", "distance_Å": 8.29, "neighbours": 4, "spins": "parallel", "J_meV": -0.1}, {"pair": "Pt–Pt", "distance_Å": 9.28, "neighbours": 8, "spins": "half opposed", "J_meV": 0.02}]}, "structure": {"cell": {"a": 5.857, "b": 13.137, "c": 5.861}, "sites": [["Li", "2a", 0, 0, 0], ["Pt", "2c", 0.5, 0, 0.5], ["Ac", "4i", 0, 0.3524, 0], ["Ac", "4j", 0, 0.1488, 0.5], ["O", "8m", 0.25, 0.25, 0.2482], ["O", "8o", 0.2578, 0, 0.2583]], "relaxed_in": "r²SCAN", "starting_structure": "a guess, made by putting other elements into another crystal's structure, and relaxing or resizing it with learned potentials"}, "ground_state": {"method": "r²SCAN", "program": "dft", "energy_above_hull_meV_per_atom": 0, "magnetic_order": "antiferromagnetic"}, "notes_on_the_results": {"notes": ["All of one atom's couplings add up to: Pt +12.7 meV. In such a sum each counts as positive where it favours this order. In the model, parallel spins lie 13 meV per spin above this order, with the structure held.", "In the model this order is stable against every small turn, so no spiral, canting or other order lies lower.", "In one direction its order has next to no stiffness, since its layers or chains are hardly coupled or since couplings cancel, and a lone layer or chain of such spins never quite orders. So the Monte Carlo's figure is only an estimate: the temperature at which the order spreads across the finite sample that was simulated, or across one of its layers. Whether and where the real crystal orders would depend on its anisotropy and on quantum fluctuations, which are left out.", "The magnons are from linear spin-wave theory without anisotropy. The long waves' speed in the slowest direction couldn't be settled.", "The remaining notes are on the crystal's structure and ground state.", "The ground state's band edges weren't searched for again with spin–orbit coupling, so its gap with that may be too wide.", "Without a U, the gap in r²SCAN of a compound with moments on an open d shell can be several times too narrow."]}, "run_times": {"this_property": ["r²SCAN single point, 10 runs (28 atoms, spin-polarised): from 17 s (48 k-points) to 75 s (50 k-points) on 16 vCPUs, summing to 6.7 min.", "UppASD, classical Heisenberg Monte Carlo temperature scan with the model's ground state and spin waves (2 spins and 20 couplings per cell, supercells of some thousands of spins): 54 s on 16 vCPUs (AMD EPYC).", "Together these used 2.0 vCPU-hours."]}}